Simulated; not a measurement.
{"formula": "CaPt4Al6", "space_group": "P-6m2", "property": "plasma frequency and Fermi velocity", "method": {"name": "r²SCAN", "program": "The DFT code and BoltzTraP2 26.3.1", "known_error": "In our tests on 28 metals, its plasma frequencies missed the measured ones by 13% in the median and were mostly too high, most of all in the magnets Fe and FeSn, at 1.7 and 2.6 times the measured."}, "notes": ["BoltzTraP2 interpolated the bands from 108 irreducible k-points. The sums over the Fermi surface are at 300 K, without spin–orbit coupling. The plasma frequency is Drude's, unscreened. All electrons are taken to have one mean free path λ, which isn't calculated. Correlations that make electrons heavier are left out."], "structure": {"cell": {"a": 7.273, "c": 4.016}, "sites": [["Ca", "1a", 0, 0, 0], ["Pt", "1c", "1/3", "2/3", 0], ["Pt", "3k", 0.7984, 0.2016, 0.5], ["Al", "3j", 0.5335, 0.4665, 0], ["Al", "3k", 0.1992, 0.8008, 0.5]], "relaxed_in": "r²SCAN", "starting_structure": "a guess, made by putting other elements into another crystal's structure, and relaxing or resizing it with learned potentials"}, "values": {"plasma_frequency_eV": 5.0, "rms_fermi_velocity_1e5_m_per_s": 6.01, "resistivity_times_mean_free_path_1e-16_ohm_m2": 13.9, "lowest_plasma_frequency_eV": 3.99, "highest_plasma_frequency_eV": 6.57, "resistivity_times_mean_free_path_along_best_axis_1e-16_ohm_m2": 9.35, "resistivity_times_mean_free_path_along_worst_axis_1e-16_ohm_m2": 18.3}, "ground_state": {"method": "r²SCAN", "program": "dft", "energy_above_hull_meV_per_atom": 28, "magnetic_order": "none"}, "notes_on_the_results": {"notes": ["The plasma frequency is 3.99 eV in the ab plane and 6.57 along c, with a root mean square of 5.00. On their own k-mesh, these sums have 0.44 states per eV and atom at the Fermi level.", "The resistivity times λ is 18.3 × 10⁻¹⁶ Ω m² in the ab plane and 9.35 along c, with a harmonic mean of 13.9."]}, "run_times": {"this_property": ["r²SCAN single point with band energies (11 atoms, 360 k-points, bands at 56 k-points): 24 s on 4 vCPUs (AMD EPYC).", "r²SCAN single point with band energies, 2 runs (11 atoms, 360 k-points): 13 s (bands at 108 k-points) and 18 s (bands at 320 k-points) on 16 vCPUs (AMD EPYC).", "BoltzTraP2, band interpolation and Boltzmann transport, 2 runs (11 atoms, 6 bands): 11 s (56 irreducible k-points) and 11 s (108 irreducible k-points) on 4 vCPUs (AMD EPYC).", "Together these used 11 vCPU-minutes."]}}